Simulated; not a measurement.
{"subject": "a clean grain boundary", "material": "Si (diamond)", "boundary": "Σ3 (111)[1-10] symmetric tilt boundary", "method": "Plane-wave PAW DFT in our DFT code, at 0 K, without vibrations or spin–orbit coupling. The cell is a periodic bicrystal of 20 atoms, with two equivalent boundaries about 16 Å apart. r²SCAN relaxed its atoms (to 0.01 eV/Å, from a shaken start in place of the program's test for saddles) and its third vector, with the other two held at r²SCAN's bulk lattice. The boundary's energy is the bicrystal's excess over the perfect crystal, on the same k-points in the plane. The work of separation is the energy to part one boundary into two faces in 4 times its repeat, so it has no plastic work and no larger reconstruction. The faces are as the cut leaves them, and may keep part of the boundary. They may also be rough, or rebuild within that repeat as they relax. r²SCAN relaxed the faces on a coarser mesh, and their energy is on one as fine as the bicrystal's. Wherever its k-points in the plane aren't the bicrystal's, the work counts from a further single point of the bicrystal on them. The values in HSE06 and PBEsol are single points on r²SCAN's structures, scaled evenly to each method's own bulk volume. The bicrystal's mesh has 27 k-points (25 in HSE06), a Gaussian smearing of 0.01 eV is extrapolated to none, and the smooth cutoff's middle is 450 eV in r²SCAN, 300 eV in HSE06 and 450 eV in PBEsol. The search for lower electronic states was on for these energies.", "search": "Potentials only proposed the structures. 1,403 trials, many with annealing, varied the grains' slide and the boundary's number of atoms, in repeats of up to 8 coincidence cells. Most ran on Tersoff's and Kumagai's potentials for silicon, scaled to this lattice, and the learned potential PET-MAD ranked the best. The first two searches, which were independent, ended on the same energy. No other form came close on the potential, and r²SCAN relaxed this one. The cut is the weakest that the potential found in 333 trials, in the boundary's own repeat and a larger one. It tried flat and wavy cuts, and others from annealing which side each atom goes to, on a fitted count of broken bonds.", "lab_check": "Our energies of semiconductors' boundaries have no lab check, as we found no usable measurement in Si or Ge.", "our_tests": "These are of samples from all our crystals. Of 62 boundaries searched again, about three times as long and from other seeds, 4 fell by 3 to 5% in energy and no other by over 1%. In 30, grains 1.7 times as thick changed the energy by 1.3% on average (at most 6.5%), and the excess volume by 0.03 Å (10% of its mean). Relaxing 13 again, with no symmetry and the program's own tolerances and test for saddles, left 12 within 0.5%, while one grain of the other transformed. On six, VASP's r²SCAN was within 3% of our DFT code's in the work of separation, and in the energy within 4%, or 0.003 J/m² for a twin of 0.02.", "doubts": ["Its work of separation is an upper bound, as a larger repeat or a further search may find a weaker cut."], "geometry": {"relation": "The upper grain is the lower one turned by 180° about the boundary's normal.", "disorientation_deg": 60, "lower_grain's_directions": {"x": "[1-10]", "y": "[11-2]"}, "r²SCAN_lattice_constants_A": [5.444, 5.444, 5.444], "in_series": ["symmetric tilt about [1-10], at 109.5° (the tilt angle, which is 0° on (001))", "symmetric tilt about [11-2], at 180° (the tilt angle, which is 0° on (1-10))", "twist on (111), at 60° (the twist angle)", "the misorientation of the (111) twin, on other planes through [1-10], at 0° (the plane's inclination to (111))"]}, "boundary_energy_J_m2": {"r²SCAN": 0.018, "HSE06": 0.025, "PBEsol": 0.006}, "work_of_separation_J_m2": {"r²SCAN": 2.9, "HSE06": 2.92, "PBEsol": 2.72}, "agreement": "The methods agree on the sign of the boundary's energy, and span 106% of r²SCAN's value. The methods agree on the sign of the work of separation, and span 7% of r²SCAN's value.", "in_the_RPA": {"method": "The RPA on r²SCAN's orbitals, structure and lattice, with a screening cutoff of 400 eV, beside r²SCAN on the same coarse mesh. Its convergence wasn't tested.", "mesh": [4, 4, 1], "boundary_energy_J_m2": {"RPA": 0.028, "r²SCAN": 0.03}}, "r²SCAN_plain_faces": {"about": "r²SCAN relaxed the perfect crystal's slab, 14 Å thick or more and in its smallest repeat, at the flat cut on this plane that the potential found weakest. Where the grains' planes differ, it's the mean of their two slabs. The work to those faces is the work of that cleaving less the boundary's energy.", "work_of_cleaving_the_perfect_crystal_J_m2": 3.11, "work_of_separation_to_those_faces_J_m2": 3.09}, "r²SCAN_form": {"about": "A bond joins atoms within 2.95 Å. An atom is disturbed if its nearest shells, of twelve or more atoms, lie, as a root mean square, over a tenth of the shortest bond from their places in either grain. A hole's radius is the distance from its middle to the nearest nucleus. Counts are for one boundary.", "excess_volume_A3_per_A2": 0.02, "repeat_in_coincidence_cells": 1, "repeat's_area_A2": 12.8, "the_boundary's_plane_is": "a mirror", "disturbed_atoms_per_nm2": 15.6, "net_bonds_missing_per_nm2": 0.0, "bonds_cut_in_separation_per_nm2": 15.6, "shortest_distances_A": {"bicrystal": {"Si–Si": 2.36}, "bulk": {"Si–Si": 2.36}}, "roomiest_hole's_radius_A": {"bicrystal": 2.52, "bulk": 2.36}}, "r²SCAN_sites": {"about": "The 2 most disturbed of the boundary's unlike sites, and then the bulk's.", "columns": ["element", "height_over_the_boundary_A", "in_each_repeat", "bonds", "shortest_bond_A", "mean_bond_A", "voronoi_volume_A3", "bader_charge_e"], "rows": [["Si", 1.19, 2, 4, 2.36, 2.36, 20.5, -0.01], ["Si", 1.98, 2, 4, 2.36, 2.36, 20.0, 0.01], ["Si", "bulk", null, 4, 2.36, 2.36, 20.2, 0.0]]}, "band_edges_eV": {"about": "The bicrystal's levels are of its sampled k-points alone, which can miss their extremes by tenths of an eV, and a level within about 0.05 eV of an edge can't be told from it. The grains' edges are the perfect crystal's, aligned by the potentials at the atoms in their middles, and where the grains differ, the edge nearer to midgap is taken, and their offset alone narrows the cell's gap. A level beyond its edge, or a gap wider than the crystal's, comes from that sampling or the thin grains, and means only that no level was found in the gap there.", "r²SCAN": {"gap": 0.94, "the_perfect_crystal's_gap": 0.8, "highest_filled_level_over_the_valence_edge": 0.05, "lowest_empty_level_over_the_conduction_edge": 0.19}, "HSE06": {"gap": 1.17, "the_perfect_crystal's_gap": 1.13, "highest_filled_level_over_the_valence_edge": 0.04, "lowest_empty_level_over_the_conduction_edge": 0.09}, "PBEsol": {"gap": 0.64, "the_perfect_crystal's_gap": 0.5, "highest_filled_level_over_the_valence_edge": 0.05, "lowest_empty_level_over_the_conduction_edge": 0.2}}, "r²SCAN_structure": {"about": "The relaxed bicrystal, in Cartesian Å. One boundary lies at z = 15.74, and the other at about 0.", "cell": [[3.85, 0.0, 0.0], [1.925, 3.334, 0.0], [0.0, 0.0, 31.471]], "atoms": ["Si 3.85 1.11 1.19", "Si 1.92 0.00 1.98", "Si 1.92 0.00 4.33", "Si 1.92 2.22 5.12", "Si 1.92 2.22 7.47", "Si 3.85 1.11 8.26", "Si 3.85 1.11 10.62", "Si 1.92 0.00 11.40", "Si 1.92 0.00 13.76", "Si 1.92 2.22 14.55", "Si 1.92 2.22 16.92", "Si 1.92 0.00 17.71", "Si 1.92 0.00 20.07", "Si 3.85 1.11 20.85", "Si 3.85 1.11 23.21", "Si 1.92 2.22 24.00", "Si 1.92 2.22 26.35", "Si 1.92 0.00 27.14", "Si 1.92 0.00 29.49", "Si 3.85 1.11 30.28"]}, "run_times": ["search for the boundary's low forms, on Tersoff's potential for silicon (in LAMMPS) and the learned potential PET-MAD: 433 s on 16 vCPUs (AMD EPYC).", "search for the boundary's low forms, on Kumagai's potential for silicon (in LAMMPS) and the learned potential PET-MAD: 463 s on 16 vCPUs (AMD EPYC).", "r²SCAN relaxation of the bulk, in our DFT code (2 atoms): 4 s on 16 vCPUs (AMD EPYC).", "r²SCAN relaxation of one form of the boundary, with single points of it and of the perfect crystal, in our DFT code (20 atoms): 11 s on 8 vCPUs (AMD EPYC).", "search for the boundary's lowest vacancy and self-interstitial, on the search's potentials (180 atoms): 76 s on 16 vCPUs (AMD EPYC).", "r²SCAN relaxation of the boundary's supercell, in our DFT code, 2 runs (180 atoms): 12 to 25 s each on 16 vCPUs (AMD EPYC).", "search for the weakest cut, on the learned potential PET-MAD, 2 runs (20 to 80 atoms): 22 to 81 s each on 16 vCPUs (AMD EPYC, Intel Xeon).", "r²SCAN relaxation and single point of the cleaved cell, in our DFT code, 3 runs (10 to 20 atoms): 94 to 156 s each on 8 vCPUs (AMD EPYC, Intel Xeon).", "r²SCAN single points of the bicrystal and the perfect crystal, in our DFT code (20 atoms): 27 s on 8 vCPUs (AMD EPYC).", "search for the weakest cut, by annealing on broken bonds and then on the learned potential PET-MAD, 2 runs (20 to 80 atoms): 37 to 462 s each on 16 vCPUs (AMD EPYC).", "r²SCAN relaxation and single point of the cleaved cell, in our DFT code (80 atoms): 18 s on one H100.", "r²SCAN single point of the bicrystal, on the k-points of its wider cleaved cell, in our DFT code (20 atoms): 12 s on 8 vCPUs (AMD EPYC).", "HSE06 relaxation of the bulk, in our DFT code (2 atoms): 17 s on 16 vCPUs (AMD EPYC).", "HSE06 single points of the bicrystal and the perfect crystal, in our DFT code (20 atoms): 24 s on one H200.", "HSE06 single point of the cleaved cell, in our DFT code (80 atoms): 21 s on one H100.", "HSE06 single point of the bicrystal, on the k-points of its wider cleaved cell, in our DFT code (20 atoms): 16 s on one H100.", "PBEsol relaxation of the bulk, in our DFT code (2 atoms): 4 s on 16 vCPUs (AMD EPYC).", "PBEsol single points of the bicrystal and the perfect crystal, in our DFT code (20 atoms): 13 s on 8 vCPUs (AMD EPYC).", "PBEsol single point of the cleaved cell, in our DFT code (80 atoms): 9 s on one H100.", "PBEsol single point of the bicrystal, on the k-points of its wider cleaved cell, in our DFT code (20 atoms): 14 s on 8 vCPUs (Intel Xeon).", "search for the perfect crystal's weakest flat cut, on the learned potential PET-MAD (10 atoms): 13 s on 8 vCPUs (AMD EPYC).", "r²SCAN and RPA single points of the bicrystal and the perfect crystal, in our DFT code (20 atoms): 30 s on one H200."]}